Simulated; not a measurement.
{"material": "amorphous Si₆₁Y₃₉ oxide", "family": "silicate, aluminate and oxynitride glasses", "design": {"Al": 0, "Mg": 0, "Sr": 0, "La": 0, "Y": 39, "Sc": 0, "Ta": 0, "Ti": 0, "nitrogen": 0}, "nominal_atomic_percent": {"Si": 21.75, "Y": 13.9, "O": 64.35}, "method": "One small cell of this glass, which a learned potential quenched from the melt. r²SCAN in the DFT code relaxed the atoms without spin, in a cell whose volume the potential had set, and HSE06 was run on the result. A gap lies between a cell's highest filled and lowest empty levels at Γ, so tail and defect states count. The formation energy is from the elements' crystals and O₂ and N₂ molecules, with no correction. The quench is many orders of magnitude faster than any real melt's, and the glass has no hydrogen or pores, so a deposited film may be denser or lighter. This composition may crystallise or unmix when it is really melted.", "check_against_measurements": "None of these values has been checked against measurements.", "atoms_in_the_cell": {"O": 52, "Si": 17, "Y": 12}, "shows_crystalline_order": false, "formation_energy_ev_per_atom": -3.251, "r2scan_gap_ev": 4.32, "hse06_gap_ev": 5.381, "relaxation": {"converged": true, "steps": 7, "energy_change_ev": -0.138, "largest_force_left_ev_per_angstrom": 0.062}, "structure_from_the_learned_potential": {"cubic_cell_side_angstrom": 10.407, "positions_angstrom": {"O": [[9.867, 2.831, 9.436], [9.627, 1.699, 5.561], [7.819, 9.76, 7.803], [0.307, 8.171, 1.809], [7.37, 0.876, 4.32], [3.775, 4.271, 0.968], [10.134, 4.314, 4.037], [8.55, 4.973, 6.476], [5.548, 1.093, 8.874], [0.205, 2.324, 1.838], [7.999, 3.803, 2.489], [8.955, 9.55, 5.499], [1.088, 6.67, 7.367], [3.004, 2.385, 5.251], [0.931, 8.105, 9.792], [8.699, 5.551, 8.927], [3.836, 6.046, 9.319], [8.76, 8.695, 10.387], [0.175, 9.214, 7.567], [6.678, 2.839, 0.11], [6.463, 6.465, 7.644], [8.284, 6.13, 4.013], [6.573, 7.987, 5.17], [4.278, 10.27, 4.843], [4.692, 2.001, 3.311], [5.71, 8.095, 0.098], [6.677, 7.61, 2.581], [4.772, 3.62, 8.853], [3.962, 5.111, 6.223], [9.843, 0.365, 3.334], [4.449, 6.635, 1.732], [3.373, 9.289, 1.857], [1.996, 6.191, 1.569], [3.056, 1.501, 0.992], [9.806, 5.667, 1.915], [3.287, 5.005, 3.557], [3.728, 7.311, 4.998], [8.848, 7.393, 6.945], [2.184, 0.662, 3.729], [7.192, 2.862, 7.905], [6.804, 5.65, 0.772], [0.861, 3.786, 6.359], [2.996, 1.27, 8.056], [3.802, 9.972, 9.902], [2.783, 8.361, 8.199], [0.251, 0.019, 0.674], [0.959, 6.957, 3.909], [8.248, 0.86, 1.291], [5.705, 5.689, 4.222], [4.878, 9.534, 7.494], [5.559, 0.349, 1.225], [2.296, 3.865, 9.292]], "Si": [[9.03, 9.007, 7.06], [8.91, 0.552, 4.674], [4.162, 5.747, 4.754], [6.045, 6.958, 1.208], [3.647, 1.272, 4.257], [3.968, 0.208, 1.056], [9.768, 0.944, 1.782], [1.214, 8.054, 8.13], [8.001, 6.071, 7.585], [3.403, 5.425, 2.01], [6.101, 2.646, 9.032], [3.71, 4.501, 9.748], [6.812, 6.889, 4.041], [10.261, 8.828, 0.398], [0.618, 6.691, 2.361], [4.161, 0.245, 8.44], [8.947, 4.897, 3.147]], "Y": [[9.286, 3.106, 7.373], [6.261, 9.933, 5.826], [0.907, 2.487, 4.312], [8.409, 4.279, 0.193], [2.658, 8.919, 3.875], [4.483, 7.14, 7.329], [3.27, 7.875, 0.044], [0.035, 5.846, 5.71], [7.017, 9.874, 10.095], [2.847, 3.379, 7.124], [6.562, 2.017, 2.313], [1.361, 2.094, 10.255]]}}, "structure_relaxed_by_dft": {"cubic_cell_side_angstrom": 10.407, "positions_angstrom": {"O": [[9.837, 2.757, 9.407], [9.631, 1.672, 5.621], [7.81, 9.789, 7.792], [0.213, 8.152, 1.82], [7.383, 0.855, 4.348], [3.733, 4.287, 0.983], [10.145, 4.305, 4.058], [8.489, 5.011, 6.366], [5.522, 1.097, 8.909], [0.184, 2.319, 1.784], [8.019, 3.781, 2.494], [8.977, 9.527, 5.521], [1.112, 6.692, 7.353], [2.961, 2.371, 5.267], [0.937, 8.084, 9.816], [8.682, 5.344, 8.81], [3.794, 6.034, 9.315], [8.757, 8.663, 10.305], [0.171, 9.225, 7.619], [6.703, 2.815, 0.12], [6.45, 6.466, 7.647], [8.311, 6.15, 3.944], [6.641, 7.994, 5.132], [4.288, 10.287, 4.859], [4.704, 2.035, 3.375], [5.718, 8.103, 0.057], [6.693, 7.627, 2.525], [4.749, 3.622, 8.898], [3.984, 5.115, 6.203], [9.864, 0.451, 3.373], [4.491, 6.641, 1.692], [3.363, 9.294, 1.852], [2.027, 6.264, 1.586], [3.039, 1.512, 1.012], [9.864, 5.62, 1.918], [3.315, 5.053, 3.56], [3.785, 7.332, 5.019], [8.87, 7.388, 7.035], [2.207, 0.647, 3.708], [7.113, 2.845, 7.872], [6.859, 5.678, 0.7], [0.848, 3.809, 6.377], [2.979, 1.281, 8.064], [3.78, 9.985, 9.914], [2.783, 8.384, 8.221], [0.236, 10.399, 0.687], [0.984, 6.987, 3.917], [8.24, 0.806, 1.321], [5.735, 5.719, 4.184], [4.87, 9.543, 7.504], [5.547, 0.354, 1.253], [2.257, 3.863, 9.291]], "Si": [[9.03, 9.005, 7.096], [8.92, 0.538, 4.713], [4.208, 5.775, 4.749], [6.091, 6.961, 1.155], [3.638, 1.275, 4.273], [3.95, 0.229, 1.059], [9.767, 0.932, 1.784], [1.213, 8.055, 8.15], [7.977, 6.045, 7.541], [3.424, 5.472, 2.014], [6.077, 2.649, 9.05], [3.665, 4.489, 9.766], [6.846, 6.912, 3.984], [10.234, 8.812, 0.388], [0.619, 6.7, 2.377], [4.148, 0.253, 8.448], [8.967, 4.877, 3.143]], "Y": [[9.202, 3.163, 7.394], [6.282, 9.919, 5.841], [0.871, 2.456, 4.35], [8.452, 4.23, 0.189], [2.704, 8.921, 3.88], [4.472, 7.122, 7.346], [3.298, 7.894, 0.045], [0.026, 5.847, 5.719], [7.022, 9.899, 10.089], [2.844, 3.403, 7.118], [6.559, 2.001, 2.352], [1.335, 2.072, 10.21]]}}, "run_times": ["a learned potential's quench at 7 K/ps in LAMMPS, 4 melts to a run, 4 runs (401 atoms): 2,940 to 3,032 s each on 4 vCPUs (Intel Xeon).", "a learned potential's quench of 6 small cells in LAMMPS (84 atoms): 239 s on 4 vCPUs (AMD EPYC).", "r²SCAN relaxation, 6 runs (76 to 84 atoms): 19 to 75 s each on 16 vCPUs (AMD EPYC, Intel Xeon).", "r²SCAN single point, 6 runs (76 to 84 atoms): 7 to 18 s each on 16 vCPUs (AMD EPYC, Intel Xeon).", "HSE06 single point, 6 runs (76 to 84 atoms): 10 to 42 s each on 16 vCPUs (AMD EPYC, Intel Xeon)."]}